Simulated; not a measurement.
{"series": "A film of polar (Pca2₁) Hf₀.₅Zr₀.₅O₂ (001), 8 cation planes thick, at the polar bulk's lattice, between two like electrodes, polarised upwards, with one O vacancy between cation planes 2 and 3, on a site that is fourfold in the bulk", "what_changes": "both electrodes", "about": "These values are gathered from the members' own records, and the series may have further members that aren't given here. A pair of members is compared in the methods that have both. The methods disagree on it if two put it in opposite orders, each by more than any stated margin, and it's otherwise too close to tell if one is within that margin. Signs are counted likewise. A percentage is null where the mean size is within the margin. Agreement between methods doesn't show that they're right.", "quantities": [{"quantity": "the energy to make the defect, in eV, against half of O₂", "methods_and_checks": ["Each is a shorted, periodic stack at 0 K, relaxed in r²SCAN+rVV10 in VASP from one domain, with interfaces that the learned potential PET-MAD proposed. The other methods are single points on that structure. The electrodes are strained onto the film, by amounts and in cells that can differ between members. An alloy is one ordered arrangement. A stack with an electrode of pure Fe, Co or Ni has collinear spin, and any other has no spin, even if it's magnetic. A defect can trade electrons with the electrodes, and a charged one is then a sheet of charge, which can cost more than a dilute one would. These energies have no measured values to be checked against. Faces of nearly the same energy can have very different barriers, and the search can miss a lower one. Between HfO₂, Hf₀.₅Zr₀.₅O₂ and ZrO₂ on one electrode, beyond the usual shift between those films, 30% of the barriers differed by over 0.25 eV (14% of their mean), and the worst by 2.5 eV, which can reverse the change on switching. So such a difference may come from the face that was found, and not from the film or electrode."], "members": [{"member": "Mo(110)", "note": "There is one in 79 Å², and the emptied site is 3.7 Å above the bottom cation plane. Its cell has 79 Å², with an electrode strained by up to 3%.", "r²SCAN+rVV10": 6.43, "PBEsol": 5.95, "LDA": 6.4, "RPBE": 5.46}, {"member": "Ti-ended TiN(111)", "note": "There is one in 79 Å², and the emptied site is 3.8 Å above the bottom cation plane. Its cell has 79 Å², with an electrode strained by up to 1%.", "r²SCAN+rVV10": 6.56, "PBEsol": 6.09, "LDA": 6.59, "RPBE": 5.51}], "agreement": {"margin": 0.05, "all methods": {"on_each_member's_sign": {"agree": 2, "disagree": 0}, "on_each_pair's_order": {"agree": 0, "disagree": 0, "too_close_to_tell": 1}}, "PBEsol against r²SCAN+rVV10": {"on_each_member's_sign": {"agree": 2, "disagree": 0}, "on_each_pair's_order": {"agree": 1, "disagree": 0}, "mean_difference": -0.475, "mean_absolute_difference_as_percent_of_the_mean_size": 7.3, "mean_absolute_difference_in_changes_between_members_as_percent_of_their_mean_size": 7.7}, "LDA against r²SCAN+rVV10": {"on_each_member's_sign": {"agree": 2, "disagree": 0}, "on_each_pair's_order": {"agree": 1, "disagree": 0}, "mean_difference": 0.0, "mean_absolute_difference_as_percent_of_the_mean_size": 0.5, "mean_absolute_difference_in_changes_between_members_as_percent_of_their_mean_size": 46.2}, "RPBE against r²SCAN+rVV10": {"on_each_member's_sign": {"agree": 2, "disagree": 0}, "on_each_pair's_order": {"agree": 0, "disagree": 0, "too_close_to_tell": 1}, "mean_difference": -1.01, "mean_absolute_difference_as_percent_of_the_mean_size": 15.6, "mean_absolute_difference_in_changes_between_members_as_percent_of_their_mean_size": 61.5}}}]}